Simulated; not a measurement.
{"formula": "Ac3InGa5O14", "space_group": "P321", "property": "band gap", "method": {"name": "HSE06, without phonons or spin–orbit coupling", "program": "The DFT code, with its own PAW data", "known_error": "We have no test on such magnets, and in our tests on 44 magnetic insulators of 3d metals HSE06 missed the measured gap by 0.7 eV on average."}, "notes": ["HSE06 with spin–orbit coupling isn't set up here for magnets.", "Spin–orbit coupling, which is left out, may change this gap.", "The remaining notes are on the crystal's structure and ground state.", "Without a U, r²SCAN can turn an insulating oxide or halide with moments into a metal.", "r²SCAN can give a metal moments that are too large, or that the real one lacks, and can choose the wrong order."], "caution": "The crystal's structure or ground state is in some doubt; see the notes after the results.", "structure": {"cell": {"a": 8.434, "c": 5.259}, "sites": [["In", "1a", 0, 0, 0], ["Ga", "2d", "1/3", "2/3", 0.4727], ["Ga", "3f", 0.755, 0, 0.5], ["Ac", "3e", 0.4274, 0, 0], ["O", "2d", "1/3", "2/3", 0.8168], ["O", "6g", 0.0863, 0.2297, 0.7499], ["O", "6g", 0.1522, 0.694, 0.3137]], "relaxed_in": "r²SCAN", "starting_structure": "a guess, made by putting other elements into another crystal's structure, and relaxing or resizing it with learned potentials"}, "values": {"band_gap_eV": 0.18, "gap_type": null, "least_direct_gap_eV": null, "band_gap_with_spin_orbit_eV": null, "sizes_of_the_largest_moments_within_atomic_spheres_μB": {"O": 0.22}}, "ground_state": {"method": "r²SCAN", "program": "dft", "energy_above_hull_meV_per_atom": 44, "band_gap_eV": 0.0, "band_gap_with_spin_orbit_eV": 0.0, "magnetic_order": "ferromagnetic"}, "notes_on_the_results": {"notes": ["By itself the majority spin has a gap of 4.93 eV, and the minority spin one of 0.18.", "The band edges were sought over the whole zone, but the least direct gap wasn't.", "HSE06's state is the lowest that the DFT code found in a search among other orbitals, spin states and valences, in the ground state's cell and magnetic order.", "It lies 0.6 meV per atom below the state that HSE06 reaches without a search, which has no gap.", "So the result hangs on a very small difference in energy.", "Atoms of O whose moments are alike in size in r²SCAN, at about 0.13 μB, have from 0.02 to 0.22 μB in it.", "Its electrons have less symmetry than the structure, which wasn't relaxed in that state.", "A distortion would probably widen the gap.", "The search can miss a lower state, and doesn't try orders of the charges or orbitals that need a larger cell.", "The gap is from a k-mesh of 18 points, and changes by under 1% on one of 48.", "The remaining notes are on the crystal's structure and ground state.", "The ground state's Fermi level lies less than 0.1 eV below a gap of about 3.7 eV, with 1 hole between them for every 23 atoms. A functional without exact exchange, or a high symmetry, can spread out a carrier that the real crystal traps."]}, "run_times": {"this_property": ["HSE06 single point (23 atoms, 18 k-points, spin-polarised): 38 s on 16 vCPUs (Intel Xeon).", "HSE06 search for a lower state of the electrons (23 atoms, 18 k-points, spin-polarised): 10 min on 16 vCPUs (Intel Xeon).", "HSE06 single point with a search for the band edges (23 atoms, 18 k-points, spin-polarised): 55 s on 16 vCPUs (Intel Xeon).", "HSE06 single point with a search for the band edges, on a denser k-mesh (23 atoms, 48 k-points, spin-polarised): 4.6 min on 16 vCPUs (Intel Xeon).", "Together these used 4.3 vCPU-hours."]}}